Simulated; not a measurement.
{"reaction": "TiFI3 + HI → TiI4 + HF", "what": "Protolysis in the gas: the I of HI takes the place of F on Ti, and that leaves with its H.", "about": "One reaction of two uncharged molecules in the gas. The first is a precursor for atomic layer or chemical vapour deposition, a fragment of one or the product of its earlier exchanges, and the other a co-reactant, etchant, by-product or radical that it may meet. Such reactions run where doses overlap, and are only analogues of those on a surface. The reaction was listed by rule, so the same pair may react faster in another way, and its molecules may never have been made. Each is taken as a monomer, though some, such as BH3 and many of Al's, dimerise. Formulas show which atoms are joined, and no multiple bonds.", "method": {"program": "PySCF 2.15.1, in Gaussian basis sets with density fitting. Elements beyond Kr have scalar-relativistic core potentials, and lighter ones no relativity.", "search": "The learned potential OrbMol-v2 searched each molecule's shapes, conformers and spins. It sought the path from random guesses with the bonds half made, and by drawing the free molecules together, and followed each saddle down on both sides. Isomers of one complex are taken to interconvert freely.", "structures": "The lowest few forms of each molecule and the lowest path's saddles were relaxed in ωB97X-D3(BJ), in def2-TZVP with def2-SVP on C and H. So were that path's intermediates, and the reactants' complex and the deepest one where the potential binds them by over 34 kJ/mol, in one whole spin. That functional also gave the harmonic vibrations (by finite differences), the dipoles, the Mayer bond orders and the Hirshfeld charges, whose free atoms are spherical, spin-restricted Hartree–Fock ones.", "energies": "Single points on those structures in def2-TZVPD, with no counterpoise correction. ωB97M-V is the main method, and each molecule has the spin that is lowest in it. Open shells are unrestricted, and so is a singlet saddle, pair's complex or molecule with a partly filled d shell, where ωB97X-D3(BJ) finds that lower. Those states were tested for stability only in that functional, from which the others start. The d⁰ molecules of Cr, Ru and Os were tested too, unless a doubt says otherwise, but are taken as open shells only where all four functionals prefer that by 8 kJ/mol or more, since exact exchange favours it. Other singlet molecules are restricted and untested. r²SCAN has no exact exchange, and usually puts barriers too low. Spin–orbit coupling is left out, but for the levels of free O, OH and halogen atoms, which are from separate first-order PBE0 runs in our DFT code.", "CCSD(T)": "On restricted Hartree–Fock orbitals with a frozen core, in def2-TZVPP, plus MP2's change on going to def2-QZVPP. It isn't extrapolated to a complete basis. Transition metals' outer s and p shells, and the d shells of Ga to Br and In to I, are correlated in these valence bases with no counterpoise correction, which overbinds their saddles and complexes (by up to 26 kJ/mol, or 39%, in a few tests in MP2).", "thermal_terms": "Ideal gases at 1 bar, of rigid rotors with unscaled harmonic vibrations, each in one conformer. The entropy of modes under about 100 cm⁻¹ is damped by Grimme's formula. All the methods share these terms.", "rates": "Transition-state theory from the free reactants over each saddle, with Eckart's tunnelling. That is in series with their meeting, as hard spheres 5 Å across, and with the products' parting, by detailed balance with such a meeting (or for a single product, with its falling apart at kT/h). They're forward rates, in the limit of high pressure, with any complex in a steady state. An error of 10 kJ/mol changes one eightfold at 300 °C. The shared entropies' error can be tenfold too, and isn't in the spread."}, "known_errors": ["Against measurements on small molecules, ωB97M-V missed three of our five marks. Its reaction enthalpies are off by 7 kJ/mol on average (8%) in 27 cases with no transition metal, which passed, and by 20 (24%) in 14 with one, which missed. Its 16 rates of abstraction are off threefold on average, which passed. Its 12 other rates are off twentyfold, and their changes between like cases by 106%, which missed. The worst are its only two of transition metals: Ti(NMe2)4 with NH3 is ten million times too slow, for no known reason, and Fe(CO)4 with H2, which changes spin, 20,000 times too fast. Its 20 activation energies are off by 7 kJ/mol (42%), which missed. In that order CCSD(T), which lacks that Ti case, is off by 6%, 16%, elevenfold, eightfold and 21%. Four more cases have no calculated rate. Nearly all the rates are of silanes and germanes, and none is of Mo, W, Ru, Rh or Ir, nor of an exchange between centres, a silylation, an addition to an oxo or a transfer of O.", "In 47 random cases with a rate, most of them small, a separate search from other random starts gave one over ten times higher in 1 (2%), by 300,000 times, and over ten times lower in 2.", "DFT refines only the potential's lowest saddle for a stage, unless that fails. "], "molecules": {"TiFI3": {"spin": "singlet", "reacting_bonds": ["Ti–F 1.73 Å, order 1.05"], "dipole_D": 0.71, "symmetry_number": 3}, "HI": {"spin": "singlet", "reacting_bonds": ["H–I 1.61 Å, order 0.99"], "dipole_D": 0.51, "symmetry_number": 1}, "TiI4": {"spin": "singlet", "reacting_bonds": ["Ti–I 2.49 Å, order 1.33"], "dipole_D": 0.0, "symmetry_number": 12}, "HF": {"spin": "singlet", "reacting_bonds": ["H–F 0.93 Å, order 0.97"], "dipole_D": 1.9, "symmetry_number": 1}}, "reaction_enthalpy_at_298_K_kJ_mol": {"ωB97M-V": 40.7, "PBE0-D3(BJ)": 23.5, "r²SCAN-D4": 37.4, "CCSD(T)": 11.7, "range": "29.0 kJ/mol, 102% of their mean size", "signs": "agree"}, "of_which_zero_point_kJ_mol": 6.1, "reaction_entropy_at_298_K_J_mol_K": -23.6, "ωB97M-V_reaction_free_energy_at_1_bar_kJ_mol": {"100 °C": 50.0, "200 °C": 53.1, "300 °C": 56.3, "400 °C": 59.6}, "paths": [{"whole_spin": "singlet", "tries": 192, "path": "The lowest found. A lower one may exist.", "stages": [{"saddle_between": "the reactants' complex and the products' complex, by descents in DFT", "imaginary_mode_cm-1": "812i", "enthalpy_over_the_free_reactants_at_298_K_kJ_mol": {"ωB97M-V": 76.4, "PW6B95-D3(BJ)": 60.4, "PBE0-D3(BJ)": 56.3, "r²SCAN-D4": 59.9, "CCSD(T)": 60.8, "range": "20.1 kJ/mol, 32% of their mean size", "signs": "agree"}, "of_which_zero_point_kJ_mol": -1.6, "entropy_at_298_K_J_mol_K": -147.0, "parting": ["Ti–F 1.94 Å, order 0.58", "H–I 1.80 Å, order 0.60"], "forming": ["Ti–I 2.91 Å, order 0.59", "H–F 1.25 Å, order 0.32"], "charge_on_the_first_reactants_atoms_e": -0.06, "structure_Å": "Ti 0.00 0.00 0.00; F 1.60 -1.10 -0.08; I -2.32 -0.93 0.02; I -0.06 2.31 0.95; I 0.22 0.55 -2.44; I 0.54 -1.13 2.63; H 1.50 -1.38 1.13"}]}], "rates": {"°C": [100, 200, 300, 400], "log10_rate_constant_cm3_per_molecule_and_s": {"ωB97M-V": [-24.7, -22.4, -20.9, -19.8], "PBE0-D3(BJ)": [-21.9, -20.2, -19.0, -18.2], "r²SCAN-D4": [-22.4, -20.6, -19.4, -18.5], "CCSD(T)": [-22.5, -20.7, -19.4, -18.6], "range": [2.8, 2.2, 1.9, 1.6]}, "ωB97M-V_log10_chance_per_collision": [-15.0, -12.8, -11.3, -10.2], "ωB97M-V_limited_at_300_°C_by": "a saddle", "ωB97M-V_tunnelling_factor_at_the_highest_saddle": [1.6, 1.3, 1.2, 1.1]}, "notes_on_the_results": {"doubts": ["TiI4 didn't converge in PW6B95-D3(BJ)."]}, "run_times": ["search over shapes, conformers and spins, with the learned potential OrbMol-v2, 4 runs (2 to 5 atoms): 7 to 22 s each on 4 vCPUs (AMD EPYC, Intel Xeon).", "ωB97X-D3(BJ) relaxations and vibrations, and single points in four functionals, in PySCF, 2 runs (5 atoms): 345 to 1,523 s each on 8 vCPUs (AMD EPYC, Intel Xeon).", "ωB97X-D3(BJ) relaxations and vibrations, and single points in four functionals, in PySCF, 2 runs (2 atoms): 10 to 11 s each on 4 vCPUs (AMD EPYC).", "search for a reaction's path, with the learned potential OrbMol-v2, 2 runs (7 atoms): 121 to 214 s each on 16 vCPUs (AMD EPYC).", "ωB97X-D3(BJ) saddle search and vibrations, and single points in four functionals, in PySCF (7 atoms): 3,866 s on 8 vCPUs (AMD EPYC).", "CCSD(T) in a triple-zeta basis, and MP2 in that and a quadruple-zeta one, in PySCF, 3 runs (5 to 7 atoms): 1,041 to 4,374 s each on 16 vCPUs (AMD EPYC).", "CCSD(T) in a triple-zeta basis, and MP2 in that and a quadruple-zeta one, in PySCF, 2 runs (2 atoms): 4 to 5 s each on 4 vCPUs (AMD EPYC)."]}